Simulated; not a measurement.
{"material": "P6₃mc CuI(11-20) on Fm-3m LiCl(100)", "family": "junctions of semiconductors and insulators", "design": {"substrate": "LiCl", "film": "CuI P6_3mc", "fit": 1}, "method": "One abrupt interface between two stoichiometric slabs in vacuum, at 0 K, with the film strained to the substrate. Indices are on the axes of each space group's standard setting. Each crystal was relaxed beforehand in r²SCAN+rVV10 in VASP. The learned potential PET-MAD ranked its faces and endings, and with D3 chose the arrangement, and but for magnetic metals and some other magnets set the film's thinning and inner displacements and each slab's far face, which DFT holds as they are. r²SCAN+rVV10 in our DFT code (PAW, 480 eV, dipole correction) relaxed up to 6 Å on each side of the interface, and the same atoms of each slab alone, for up to three pairs of endings. The values are those of the pair with the highest work of separation less the cost of its two cuts, which is the potential's less what the bare slabs gain in DFT. Band edges are those of the unstrained bulk crystals in HSE06, plus any spin–orbit shift from r²SCAN in VASP, lined up by the atoms' potentials in each slab's middle, and followed to the interface along any field there.", "check_against_measurements": {"summary": "The valence offsets were compared with published measurements on 103 pairs, whatever face was measured, and the conduction offsets on 40, many of them derived from measured gaps. They were 0.91 and 0.93 eV off (root mean square). Half of the valence offsets were within 0.38 eV, but 19 missed by over 1 eV, and the worst by 3.9 eV. Sorted afterwards, those with a face that is said to be made neutral by a partly filled plane, or with a warning of a field, did no better than predicting no change, and those with a gap of over 6 eV were about 1.2 eV off. The work and the dipole are unchecked. About a fifth of the library was added after this comparison: most of its magnets, ordered alloys and semimetals, every crystal of over 24 atoms, and those with Pr, Nd or a noble gas.", "properties": {"valence offset": {"bar": "missed, with a mean error in a change of 0.92 eV, against a bar of 0.35 and 1.76 for predicting no change", "least_change_taken_as_resolved": "0.95 eV"}, "conduction offset": {"bar": "missed, with a mean error in a change of 0.70 eV, against a bar of 0.35 and 1.42 for predicting no change", "least_change_taken_as_resolved": "0.95 eV"}}}, "known_limit": "Our DFT code often warns that a k-mesh, which is shifted off Γ, lacks the crystal's symmetry. For 107 bulk crystals with that warning, the HSE06 gaps were within 0.1 eV of VASP's. Its effect on the slabs is untested.", "warnings": ["Nothing tests how far the two crystals would react in time, or whether this interface could be grown. Other faces, endings or oxygen contents can give very different values."], "caution": "Some of these results are doubtful; see the notes after them.", "substrate": {"formula": "LiCl", "space_group": "Fm-3m", "lattice_lengths_A": [5.083, 5.083, 5.083], "face": "(100)", "cells_in_the_ending": 1, "outer_planes_before_relaxing": "LiCl, LiCl at 2.5 Å", "on_the_relaxed_bare_face": "each element's outermost atom lies at a depth of 0.0 Å for Cl and 0.2 Å for Li", "hse06_gap_eV": 7.89, "r2scan_rvv10_gap_without_spin_orbit_coupling_eV": 7.33, "spin_orbit_coupling_included": false, "bare_ionisation_energy_eV": 7.85, "bare_electron_affinity_eV": -0.04}, "film": {"formula": "CuI", "space_group": "P6_3mc", "lattice_lengths_A": [4.216, 4.216, 6.964], "face": "(11-20)", "cells_in_the_ending": 1, "outer_planes_before_relaxing": "Cu₂I₂, Cu₂I₂ at 2.1 Å", "on_the_relaxed_bare_face": "each element's outermost atom lies at a depth of 0.0 Å for I and 1.2 Å for Cu", "note": "The lattice lengths are the unstrained crystal's, and the bare levels the strained film's.", "hse06_gap_eV": 2.59, "r2scan_rvv10_gap_without_spin_orbit_coupling_eV": 1.72, "spin_orbit_coupling_included": true, "bare_ionisation_energy_eV": 5.43, "bare_electron_affinity_eV": 2.83}, "fit": "1 cell of CuI(11-20) on 4 of LiCl(100), with [1-100] along [011], in 51.7 Å² and 100 atoms; the film is strained by +3.2% and −1.6% in the plane and −0.4% along its normal", "values": {"valence_offset_eV": 2.31, "conduction_offset_eV": -2.99, "work_of_separation_J_per_m2": 0.18, "shortest_distance_across_A": 3.29, "interface_dipole_eV": -0.12, "alignment": "straddling (type I), with the lower conduction edge in CuI and the higher valence edge in CuI"}, "standard_errors": {}, "definitions": {"valence_offset_eV": "The film's valence edge less the substrate's.", "conduction_offset_eV": "The film's conduction edge less the substrate's.", "work_of_separation_J_per_m2": "The energy to part the interface into two relaxed slabs, with the film still strained.", "shortest_distance_across_A": "The shortest distance between an atom of the substrate and one of the film.", "interface_dipole_eV": "How far joining raises the film's levels against the substrate's, from where a common vacuum level puts them."}, "search": ["the learned potential PET-MAD, with D3's dispersion, relaxed 32 placings, and has a work of separation of 0.20 J/m² for this one", "LiCl ends, before relaxing and in one cell of its face, in LiCl, LiCl at 2.5 Å", "CuI ends, before relaxing and in one cell of its face, in Cu₂I₂, Cu₂I₂ at 2.1 Å"], "other_endings": [], "bonding": "shortest distance across 3.29 Å (I–Li, the film's atom first); contacts within 1.17 times their covalent radii and 0.7 Å of both atoms' shortest: none", "structure": {"cell_A": [[7.188, 0.0, 0.0], [0.0, 7.188, 0.0], [0.0, 0.0, 51.2]], "symbols": "Li Cl Li Cl Li Cl Li Cl Li Cl Li Cl Li Cl Li Cl Li Cl Li Cl Li Cl Li Cl Li Cl Li Cl Li Cl Li Cl Li Cl Li Cl Li Cl Li Cl Li Cl Li Cl Li Cl Li Cl Li Cl Li Cl Li Cl Li Cl Li Cl Li Cl Li Cl Li Cl Cu Cu I I Cu Cu I I Cu Cu I I Cu Cu I I Cu Cu I I Cu Cu I I Cu Cu I I Cu Cu I I Cu Cu I I", "substrate_atoms": 64, "positions_from_the_learned_potential_A": [[1.8, 1.8, 6.9], [0.0, 7.19, 6.72], [0.01, 0.01, 9.27], [1.8, 1.79, 9.33], [1.8, 1.8, 11.85], [0.0, 0.0, 11.85], [0.0, 0.0, 14.39], [1.8, 1.8, 14.39], [1.8, 1.8, 16.93], [0.0, 0.0, 16.93], [0.0, 0.0, 19.47], [1.8, 1.8, 19.47], [1.79, 1.8, 22.05], [7.18, 0.0, 22.0], [7.18, 0.01, 24.41], [1.8, 1.8, 24.55], [1.8, 5.39, 6.9], [0.0, 3.59, 6.72], [0.01, 3.6, 9.27], [1.8, 5.39, 9.33], [1.8, 5.39, 11.85], [-0.0, 3.59, 11.85], [-0.0, 3.59, 14.39], [1.8, 5.39, 14.39], [1.8, 5.39, 16.93], [-0.0, 3.59, 16.93], [-0.0, 3.59, 19.47], [1.8, 5.39, 19.47], [1.79, 5.39, 22.06], [7.18, 3.6, 22.0], [0.01, 3.58, 24.41], [1.79, 5.39, 24.56], [5.39, 1.8, 6.9], [3.6, 7.19, 6.72], [3.6, 0.01, 9.27], [5.39, 1.79, 9.33], [5.39, 1.8, 11.85], [3.59, -0.0, 11.85], [3.59, -0.0, 14.39], [5.39, 1.8, 14.39], [5.39, 1.8, 16.93], [3.59, -0.0, 16.93], [3.59, -0.0, 19.47], [5.39, 1.8, 19.47], [5.38, 1.8, 22.07], [3.6, 7.19, 22.0], [3.6, 7.18, 24.41], [5.39, 1.8, 24.63], [5.39, 5.39, 6.9], [3.6, 3.59, 6.72], [3.6, 3.6, 9.27], [5.39, 5.39, 9.33], [5.39, 5.39, 11.85], [3.59, 3.59, 11.85], [3.59, 3.59, 14.39], [5.39, 5.39, 14.39], [5.39, 5.39, 16.93], [3.59, 3.59, 16.93], [3.59, 3.59, 19.47], [5.39, 5.39, 19.47], [5.39, 5.39, 22.08], [3.6, 3.6, 22.0], [3.61, 3.6, 24.41], [5.39, 5.39, 24.63], [2.23, 1.25, 43.21], [1.19, 4.85, 43.25], [2.88, 3.39, 44.46], [0.55, 7.01, 44.48], [6.87, 1.1, 42.46], [3.75, 4.69, 42.47], [6.34, 3.61, 42.31], [4.29, 0.01, 42.31], [2.91, 1.13, 40.47], [0.51, 4.72, 40.45], [2.89, 3.72, 40.21], [0.53, 0.13, 40.2], [6.5, 1.21, 38.19], [4.1, 4.8, 38.18], [6.51, 3.82, 38.18], [4.09, 0.22, 38.19], [2.9, 1.21, 36.09], [0.5, 4.8, 36.08], [2.92, 3.82, 36.09], [0.5, 0.22, 36.09], [6.5, 1.21, 33.99], [4.1, 4.8, 33.99], [6.51, 3.82, 33.99], [4.09, 0.22, 33.99], [2.91, 1.16, 31.73], [0.52, 4.74, 31.8], [2.91, 3.75, 31.93], [0.53, 0.15, 31.95], [6.87, 1.17, 29.72], [3.82, 4.75, 29.7], [6.43, 3.7, 29.83], [4.27, 0.08, 29.85], [2.24, 1.28, 28.83], [1.2, 4.88, 28.65], [3.01, 3.44, 27.7], [0.48, 7.09, 27.68]], "relaxed_positions_A": [[1.8, 1.8, 6.9], [0.0, 7.19, 6.72], [0.01, 0.01, 9.27], [1.8, 1.79, 9.33], [1.8, 1.8, 11.85], [0.0, 0.0, 11.85], [0.0, 0.0, 14.39], [1.8, 1.8, 14.39], [1.8, 1.8, 16.93], [0.0, 0.0, 16.93], [0.0, 0.0, 19.47], [1.8, 1.8, 19.47], [1.8, 1.8, 22.05], [7.18, -0.0, 22.0], [7.18, 0.01, 24.44], [1.8, 1.8, 24.54], [1.8, 5.39, 6.9], [0.0, 3.59, 6.72], [0.01, 3.6, 9.27], [1.8, 5.39, 9.33], [1.8, 5.39, 11.85], [0.0, 3.59, 11.85], [0.0, 3.59, 14.39], [1.8, 5.39, 14.39], [1.8, 5.39, 16.93], [0.0, 3.59, 16.93], [0.0, 3.59, 19.47], [1.8, 5.39, 19.47], [1.8, 5.39, 22.05], [7.18, 3.59, 22.0], [0.0, 3.59, 24.43], [1.8, 5.39, 24.55], [5.39, 1.8, 6.9], [3.6, 7.19, 6.72], [3.6, 0.01, 9.27], [5.39, 1.79, 9.33], [5.39, 1.8, 11.85], [3.59, 0.0, 11.85], [3.59, 0.0, 14.39], [5.39, 1.8, 14.39], [5.39, 1.8, 16.93], [3.59, 0.0, 16.93], [3.59, 0.0, 19.47], [5.39, 1.8, 19.47], [5.39, 1.8, 22.06], [3.6, 7.19, 22.0], [3.6, 7.18, 24.43], [5.39, 1.8, 24.63], [5.39, 5.39, 6.9], [3.6, 3.59, 6.72], [3.6, 3.6, 9.27], [5.39, 5.39, 9.33], [5.39, 5.39, 11.85], [3.59, 3.59, 11.85], [3.59, 3.59, 14.39], [5.39, 5.39, 14.39], [5.39, 5.39, 16.93], [3.59, 3.59, 16.93], [3.59, 3.59, 19.47], [5.39, 5.39, 19.47], [5.39, 5.39, 22.06], [3.6, 3.59, 22.0], [3.6, 3.6, 24.44], [5.39, 5.39, 24.63], [2.24, 1.25, 43.21], [1.2, 4.85, 43.25], [2.89, 3.39, 44.46], [0.55, 7.01, 44.47], [6.88, 1.1, 42.46], [3.76, 4.69, 42.46], [6.34, 3.61, 42.31], [4.29, 0.01, 42.31], [2.91, 1.13, 40.47], [0.52, 4.72, 40.45], [2.89, 3.72, 40.21], [0.54, 0.13, 40.2], [6.5, 1.21, 38.18], [4.1, 4.8, 38.18], [6.51, 3.82, 38.18], [4.1, 0.22, 38.18], [2.91, 1.21, 36.08], [0.51, 4.8, 36.08], [2.92, 3.82, 36.08], [0.5, 0.22, 36.09], [6.5, 1.21, 33.99], [4.1, 4.8, 33.98], [6.51, 3.82, 33.98], [4.1, 0.22, 33.99], [2.92, 1.15, 31.74], [0.52, 4.74, 31.8], [2.91, 3.74, 31.94], [0.54, 0.15, 31.96], [6.87, 1.16, 29.74], [3.83, 4.74, 29.73], [6.42, 3.69, 29.83], [4.28, 0.07, 29.84], [2.26, 1.3, 28.86], [1.18, 4.9, 28.7], [2.98, 3.47, 27.71], [0.5, 7.11, 27.69]], "largest_force_eV_per_A": 0.022}, "notes_on_the_results": {"warnings": ["The joined cell has rearranged, moving an atom of Cu in CuI by 1.3 Å, and another search could end elsewhere.", "Alone, the slab of CuI has rearranged, moving an atom of Cu by 1.4 Å, much as in the joined cell. Its bare levels are that slab's, and the work is measured against it."]}, "run_times": ["structure search with the learned potential PET-MAD and D3 (100 atoms): 102 s on 16 vCPUs (Intel Xeon).", "r²SCAN+rVV10 potentials and edges of a bulk crystal in our DFT code, 2 runs (2 to 4 atoms): 6 to 7 s each on 16 vCPUs (AMD EPYC).", "HSE06 band edges of a bulk crystal in our DFT code, 2 runs (2 to 4 atoms): 4 to 8 s each on 16 vCPUs (AMD EPYC).", "r²SCAN+rVV10 relaxation of a slab in our DFT code, 3 runs (36 to 100 atoms): 24 to 61 s each on 16 vCPUs (AMD EPYC, Intel Xeon).", "r²SCAN+rVV10 single point of a slab in our DFT code, 3 runs (36 to 100 atoms): 37 to 153 s each on 16 vCPUs (AMD EPYC)."]}